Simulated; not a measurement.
{"property": "nucleation of a metal on a surface: a small cluster, flat against heaped", "metal": "Ru", "atoms": 2, "substrate": "monolayer MoTe₂", "series": ["Ru clusters on monolayer MoTe₂, by the number of atoms", "Clusters of 2 atoms on monolayer MoTe₂, by the metal", "Clusters of 2 Ru atoms, by the substrate"], "slab": "It's one free-standing layer. Its cell has 48 atoms.", "method": "Plane-wave PAW DFT, with a dipole correction, a 2×2 k-mesh and 0.03 eV of Gaussian smearing, from which the energies are extrapolated to none. r²SCAN+rVV10 (cutoff 450 eV) chose the structures. PBEsol (420 eV) and rev-vdW-DF2 (420 eV) relaxed those again wherever they give a value, with no wider search. Each of these has its own lattice constant. HSE06+D3(BJ) (420 eV) gives single points on r²SCAN+rVV10's structures. In the DFT code each final energy had a search for lower electronic states with collinear spins, which doesn't try every magnetic order. There is no spin–orbit, zero-point or thermal term, and no vibrations were calculated. The free atom is in each method's lowest state, which needn't be the real atom's.", "search": "The learned potentials PET-MAD-S v1.6.0 and PET-OMat-S v1.0.0 (with D3) and a third one relaxed 406 random, grown and altered starts, some of them as deep as the lone adatom, and any that split or came within 4.3 Å of its periodic image was dropped. r²SCAN+rVV10 at 450 eV on a 1×1 k-mesh shifted off Γ began to relax 19 of their low structures, and went on with 13, of which 6 had the full settings. A potential also chose some of the relaxations' steps, but every structure here ends on DFT's own forces (at most 0.06 eV/Å, or 0.08 in the other relaxed methods). The lone adatom was relaxed from a structure that another search had found.", "definitions": "A cluster is heaped if an atom sits on top of others, or stands over 1.2 Å above one and clearly further from the slab, so an upright one counts. Any other is called flat, and can be tilted, puckered or even three-dimensional. Either may be a saddle. One under which a bond of the slab has parted counts apart, as reacted. Reactions, alloying and defects weren't searched for. But for their difference, the energies are of the lower of flat and heaped, and a positive binding is a gain.", "known_errors": "This method missed our own marks against measurements. In r²SCAN+rVV10, dimers' binding on metals had a median error of 47% (0.09 eV; always guessing the measured median gives 34%), too strong in 6 of 14, with the right sign in 10 of 11 changes over 0.1 eV. Lone atoms' binding, nearly all on metals, had a median error of 26% (0.53 eV; always guessing the measured median gives 15%), too strong in 21 of 26, with the right sign in 48 of 62 changes over 0.1 eV. Whether the flat cluster of six is the lower gave the observed wetting in 50 of 59 pairs, and wrongly said 'wets' in 9 and 'does not wet' in 0, while guessing that metals alone are wetted gets 50. No nitride, silica or passivated face was among these. A search of twice the effort from another seed, on 25 random pairs of this sort, ended over 0.1 eV lower for 8 of 129 structures and as much higher for 1 (by at most 1.2 eV, or 11% of that one's binding against free atoms). It found 6 forms that the first hadn't, and missed 3. With a denser mesh (and a metal one layer thicker) or a wider sheet, the binding per atom of 12 clusters of four against free atoms moved by at most 0.09 eV (2%). Heaped less flat moved by at most 0.11 eV (10% of its mean size), but for one case whose new search missed the lowest heap, by 2.0 eV.", "doubts": ["Some of these results are doubtful; see the notes after them."], "note": "Its flat form's atoms differ in height by 0.8 Å, so that form isn't a level layer.", "energies_eV": {"heaped less flat, for the whole cluster (positive if flat is lower)": {"r²SCAN+rVV10": 0.56, "HSE06+D3(BJ)": 0.68}, "binding per atom, against lone adatoms": {"r²SCAN+rVV10": -1.21, "PBEsol": -1.21, "rev-vdW-DF2": -1.25, "HSE06+D3(BJ)": -1.24}, "binding of the last atom, against a lone adatom": {"r²SCAN+rVV10": -2.42, "PBEsol": -2.41, "rev-vdW-DF2": -2.51, "HSE06+D3(BJ)": -2.48}, "energy per atom over the bulk metal": {"r²SCAN+rVV10": 3.75, "PBEsol": 3.92, "rev-vdW-DF2": 3.86}, "binding per atom, against free atoms": {"r²SCAN+rVV10": 2.92, "PBEsol": 3.84, "rev-vdW-DF2": 3.3, "HSE06+D3(BJ)": 2.79}}, "agreement_on_the_sign": {"heaped less flat, for the whole cluster (positive if flat is lower)": "all 2 methods agree", "binding per atom, against lone adatoms": "all 4 methods agree"}, "changes_of_form": ["In PBEsol the heaped cluster became flat.", "In rev-vdW-DF2 the heaped cluster became flat."], "reacted_over_the_lowest_intact_in_r²SCAN+rVV10_eV": -4.48, "structures_in_r²SCAN+rVV10": {"surface_cell_ang": [[14.16, 0.0], [7.08, 12.26]], "flat": {"shape": "a line", "raised_atoms": 0, "distances_between_neighbours_ang": [2.35], "each_atom's_nearest_in_the_slab_ang": ["Te 2.48, Te 2.49, Te 2.62", "Te 2.73, Te 2.90"], "heights_over_the_clean_slab's_highest_atom_but_H_ang": [1.26, 2.12], "largest_move_of_a_slab_atom_but_H_ang": 0.25, "bader_charge_e": 0.0, "atoms'_Hirshfeld_moments_muB": [0.8, 2.6], "moment_of_the_cell_muB": 4.0, "highest_filled_and_lowest_empty_level_on_the_mesh_from_the_vacuum_eV": [-4.37, -3.84], "binding_within_the_cluster_lifted_off_and_frozen_eV": 2.71, "binding_of_that_frozen_cluster_to_the_slab_eV": 3.14, "distance_to_its_periodic_image_ang": 12.2, "atoms_from_its_middle_ang": ["Ru -0.84 0.70 -0.43", "Ru 0.84 -0.70 0.43"], "nearest_slab_atoms_ang": ["Te 0.94 1.96 -1.60", "Te -1.05 -1.48 -1.63", "Te -2.86 1.86 -1.63", "Te 2.48 -1.23 -1.68", "Mo -0.94 0.76 -3.36"]}, "heaped": {"shape": "a line", "raised_atoms": 1, "distances_between_neighbours_ang": [2.25], "each_atom's_nearest_in_the_slab_ang": ["Te 2.47, Te 2.53, Te 2.54", "Te 3.68"], "heights_over_the_clean_slab's_highest_atom_but_H_ang": [1.33, 3.43], "largest_move_of_a_slab_atom_but_H_ang": 0.13, "bader_charge_e": -0.05, "atoms'_Hirshfeld_moments_muB": [0.4, 3.1], "moment_of_the_cell_muB": 4.0, "highest_filled_and_lowest_empty_level_on_the_mesh_from_the_vacuum_eV": [-4.37, -4.02], "binding_within_the_cluster_lifted_off_and_frozen_eV": 2.83, "binding_of_that_frozen_cluster_to_the_slab_eV": 2.46, "distance_to_its_periodic_image_ang": 13.6, "atoms_from_its_middle_ang": ["Ru 0.37 -0.17 -1.05", "Ru -0.37 0.17 1.05"], "nearest_slab_atoms_ang": ["Te -1.42 0.87 -2.40", "Te 0.44 -2.36 -2.32", "Te 2.30 0.87 -2.32", "Mo 0.44 -0.21 -4.13"]}, "reacted": {"shape": "a line", "distances_between_neighbours_ang": [2.83], "each_atom's_nearest_in_the_slab_ang": ["Mo 2.62, Mo 2.62, Te 2.64, Te 2.64, Te 2.70, Te 2.71", "Mo 2.61, Mo 2.62, Te 2.63, Te 2.63, Te 2.71, Te 2.71"], "heights_over_the_clean_slab's_highest_atom_but_H_ang": [-1.79, -1.79], "slab_bonds_parted": {"Mo–Te": 2}, "largest_move_of_a_slab_atom_but_H_ang": 1.64, "bader_charge_e": -0.42, "atoms'_Hirshfeld_moments_muB": [0.4, 0.2], "moment_of_the_cell_muB": 2.0, "highest_filled_and_lowest_empty_level_on_the_mesh_from_the_vacuum_eV": [-4.36, -4.26], "distance_to_its_periodic_image_ang": 11.3, "atoms_from_its_middle_ang": ["Ru -0.71 -1.22 0.00", "Ru 0.71 1.22 0.00"], "nearest_slab_atoms_ang": ["Mo 2.78 2.82 -0.01", "Mo -1.03 -3.83 -0.01", "Mo -3.13 -0.22 -0.01", "Mo -1.36 2.84 -0.01", "Te -1.17 0.69 1.76", "Te -1.17 0.69 -1.77", "Te 0.70 -2.62 1.83", "Te 0.69 -2.62 -1.85", "Te 2.64 0.72 1.83", "Te 2.64 0.72 -1.84", "Mo 2.16 -1.24 -0.01", "Te -2.75 -2.41 1.69", "Te -2.75 -2.41 -1.71", "Te 0.71 3.61 1.70", "Te 0.71 3.61 -1.72"]}}, "states_in_HSE06+D3(BJ)": {"flat": {"moment_of_the_cell_muB": 4.0, "highest_filled_and_lowest_empty_level_on_the_mesh_from_the_vacuum_eV": [-4.54, -3.5]}, "heaped": {"moment_of_the_cell_muB": 4.0, "highest_filled_and_lowest_empty_level_on_the_mesh_from_the_vacuum_eV": [-4.54, -3.68]}, "clean slab": {"band_edges_from_the_vacuum_on_a_3x3_mesh_through_Gamma_eV": [-5.21, -3.7]}, "D3's_part_of_heaped_less_flat_which_can_jump_with_coordination_eV": 0.25}, "lone_adatom": {"binding_against_the_free_atom_eV": {"r²SCAN+rVV10": 4.13, "PBEsol": 5.05, "rev-vdW-DF2": 4.55, "HSE06+D3(BJ)": 4.04}, "in_r²SCAN+rVV10": {"each_atom's_nearest_in_the_slab_ang": ["Mo 2.49, Mo 2.49, Mo 2.51, Te 2.68, Te 2.69, Te 2.69"], "heights_over_the_clean_slab's_highest_atom_but_H_ang": [-1.81], "largest_move_of_a_slab_atom_but_H_ang": 0.47, "bader_charge_e": -0.31, "atoms'_Hirshfeld_moments_muB": [0.5], "moment_of_the_cell_muB": 2.0, "highest_filled_and_lowest_empty_level_on_the_mesh_from_the_vacuum_eV": [-4.35, -4.18]}}, "free_atom's_unpaired_electrons": {"r²SCAN+rVV10": 4.0, "PBEsol": 4.0, "rev-vdW-DF2": 4.0, "HSE06+D3(BJ)": 4.0}, "bulk_metal_cohesive_energy_eV": {"r²SCAN+rVV10": 6.67, "PBEsol": 7.77, "rev-vdW-DF2": 7.16}, "clean_slab_in_r²SCAN+rVV10": {"band_edges_from_the_vacuum_on_a_3x3_mesh_through_Gamma_eV": [-5.07, -3.9]}, "notes_on_the_results": {"doubts": ["The lone adatom lies 1.8 Å below the slab's highest atom but H, and so in the surface or a hollow of it.", "In r²SCAN+rVV10 the lone adatom has sunk into the surface, while 2 of the 2 atoms of the cluster that the energies use lie over 1.5 Å higher. So its bindings against lone adatoms include the cost of bringing those up, and don't say how atoms bind when they meet on top of the surface.", "With 2 Ru a reacted structure lies lower in r²SCAN+rVV10, so the intact ones that the energies use are only metastable.", "The program questioned the state or energy of the lone adatom in HSE06+D3(BJ) (unconfirmed_state)."]}, "run_times": ["relaxations with a learned potential, and not DFT, 6 runs (49 to 50 atoms): 1 to 5 s each on one shared H100.", "search for a cluster's structures on the learned potential PET-MAD-S v1.6.0, 2 runs (49 to 50 atoms): 72 to 179 s each on 8 vCPUs (Intel Xeon).", "search for a cluster's structures on the learned potential PET-OMat-S v1.0.0, 2 runs (49 to 50 atoms): 51 to 148 s each on 8 vCPUs (Intel Xeon).", "r²SCAN+rVV10 points of a first look at a cluster, in the DFT code, 8 runs (49 to 50 atoms): 199 to 1,597 s each on 8 vCPUs (AMD EPYC, AMD EPYC 9755, Intel Xeon).", "r²SCAN+rVV10 points of a first look at a cluster (first steps chosen on PET-MAD-S v1.6.0, corrected to them), in the DFT code, 7 runs (49 to 50 atoms): 289 to 3,022 s each on 8 vCPUs (AMD EPYC, AMD EPYC 9755, Intel Xeon).", "r²SCAN+rVV10 points of a first look at a cluster (first steps chosen on PET-OMat-S v1.0.0, corrected to them), in the DFT code, 4 runs (49 to 50 atoms): 180 to 1,140 s each on 8 vCPUs (AMD EPYC, AMD EPYC 9755, Intel Xeon).", "r²SCAN+rVV10 points that relax a cluster (first steps chosen on PET-MAD-S v1.6.0, corrected to them), in the DFT code, 5 runs (50 atoms): 42 to 55 s each on one H100.", "r²SCAN+rVV10 points that relax a cluster, in the DFT code, 2 runs (50 atoms): 30 to 79 s each on one H100.", "r²SCAN+rVV10 points that relax a cluster (first steps chosen on PET-OMat-S v1.0.0, corrected to them), in the DFT code, 6 runs (49 to 50 atoms): 26 to 44 s each on one H100.", "r²SCAN+rVV10 points that relax a cluster, with the search for lower states (first steps chosen on PET-MAD-S v1.6.0, corrected to them), in the DFT code, 3 runs (50 atoms): 47 to 108 s each on one H100.", "r²SCAN+rVV10 points that relax a cluster, with the search for lower states (first steps chosen on PET-OMat-S v1.0.0, corrected to them), in the DFT code, 4 runs (49 to 50 atoms): 29 to 129 s each on one H100.", "search for a cluster's structures at the lone adatom's depth, on the learned potential PET-MAD-S v1.6.0, 2 runs (50 atoms): 59 to 74 s each on 16 vCPUs (AMD EPYC, Intel Xeon).", "search for a cluster's structures at the lone adatom's depth, on the learned potential PET-OMat-S v1.0.0, 2 runs (50 atoms): 43 to 48 s each on 16 vCPUs (Intel Xeon).", "r²SCAN+rVV10 points of a first look at a cluster (first steps chosen on PET-MAD-S v1.6.0, corrected to them), in the DFT code (50 atoms): 24 s on one H100.", "r²SCAN+rVV10 points of a first look at a cluster (first steps chosen on PET-OMat-S v1.0.0, corrected to them), in the DFT code, 2 runs (50 atoms): 24 to 33 s each on one H100.", "PBEsol points that relax a cluster, with the search for lower states (first steps chosen on PET-MAD-S v1.6.0, corrected to them), in the DFT code, 2 runs (50 atoms): 63 to 66 s each on one H100.", "rev-vdW-DF2 points that relax a cluster, with the search for lower states (first steps chosen on PET-MAD-S v1.6.0, corrected to them), in the DFT code, 2 runs (50 atoms): 39 to 66 s each on one H100.", "HSE06+D3(BJ) single point of a cluster on its slab, with the search for lower states, in the DFT code, 4 runs (49 to 50 atoms): 91 to 159 s each on one H100.", "r²SCAN+rVV10 single points of a cluster lifted off its slab, with the search for lower states, in the DFT code, 2 runs (2 atoms): 15 to 49 s each on one H100.", "r²SCAN+rVV10 points that relax a cluster, with the search for lower states, in the DFT code, 2 runs (49 to 50 atoms): 33 to 129 s each on one H100.", "r²SCAN+rVV10 scan of a sheet's lattice constant in the DFT code (3 atoms): 17 s on 8 vCPUs (AMD EPYC).", "r²SCAN+rVV10 relaxation of a clean slab (48 atoms): 267 s on 16 vCPUs (AMD EPYC).", "test of whether clusters break a slab's bonds, on the learned potential PET-MAD-S v1.6.0 (52 atoms): 44 s on 4 vCPUs (Intel Xeon).", "test of whether clusters break a slab's bonds, on the learned potential PET-OMat-S v1.0.0 (52 atoms): 48 s on 4 vCPUs (Intel Xeon).", "drawing of a cluster's random starts, 14 runs (49 to 54 atoms): 1 to 2 s each on 4 vCPUs (AMD EPYC, Intel Xeon).", "PBEsol scan of a sheet's lattice constant in the DFT code (3 atoms): 17 s on 8 vCPUs (AMD EPYC).", "PBEsol relaxation of a clean slab, 2 runs (48 atoms): 13 to 83 s each on 16 vCPUs (AMD EPYC).", "PBEsol points that relax a cluster, with the search for lower states (first steps chosen on PET-OMat-S v1.0.0, corrected to them), in the DFT code (49 atoms): 27 s on one H100.", "rev-vdW-DF2 scan of a sheet's lattice constant in the DFT code (3 atoms): 22 s on 8 vCPUs (AMD EPYC).", "rev-vdW-DF2 relaxation of a clean slab, 2 runs (48 atoms): 18 to 296 s each on 16 vCPUs (AMD EPYC, Intel Xeon).", "rev-vdW-DF2 points that relax a cluster, with the search for lower states (first steps chosen on PET-OMat-S v1.0.0, corrected to them), in the DFT code (49 atoms): 29 s on one H100.", "PBEsol points that relax a cluster, with the search for lower states, in the DFT code (49 atoms): 26 s on one H100.", "rev-vdW-DF2 points that relax a cluster, with the search for lower states, in the DFT code (49 atoms): 32 s on one H100.", "r²SCAN+rVV10 single point of a clean slab, with the search for lower states, in the DFT code (48 atoms): 233 s on 16 vCPUs (AMD EPYC).", "r²SCAN+rVV10 states of a free atom in the DFT code (1 atoms): 40 s on 8 vCPUs (AMD EPYC).", "r²SCAN+rVV10 relaxation of a bulk metal in the DFT code (2 atoms): 12 s on 8 vCPUs (AMD EPYC).", "r²SCAN+rVV10 single point of a clean slab, for its band edges, in the DFT code (48 atoms): 7 s on one H200.", "PBEsol single point of a clean slab, with the search for lower states, in the DFT code (48 atoms): 52 s on 16 vCPUs (AMD EPYC).", "PBEsol states of a free atom in the DFT code (1 atoms): 14 s on 8 vCPUs (AMD EPYC).", "PBEsol relaxation of a bulk metal in the DFT code (2 atoms): 8 s on 8 vCPUs (AMD EPYC).", "rev-vdW-DF2 single point of a clean slab, with the search for lower states, in the DFT code (48 atoms): 66 s on 16 vCPUs (AMD EPYC).", "rev-vdW-DF2 states of a free atom in the DFT code (1 atoms): 24 s on 8 vCPUs (AMD EPYC).", "rev-vdW-DF2 relaxation of a bulk metal in the DFT code (2 atoms): 9 s on 8 vCPUs (AMD EPYC).", "HSE06+D3(BJ) single point of a clean slab, with the search for lower states, in the DFT code (48 atoms): 43 s on one H200.", "HSE06+D3(BJ) states of a free atom in the DFT code (1 atoms): 29 s on 8 vCPUs (AMD EPYC).", "HSE06+D3(BJ) single point of a clean slab, for its band edges, in the DFT code (48 atoms): 14 s on one H200."]}